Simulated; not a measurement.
{"material": "amorphous Si₉₄Ti₆ oxynitride with 14% N", "family": "silicate, aluminate and oxynitride glasses", "design": {"Al": 0, "Mg": 0, "Sr": 0, "La": 0, "Y": 0, "Sc": 0, "Ta": 0, "Ti": 6, "nitrogen": 14}, "nominal_atomic_percent": {"Si": 32.76, "Ti": 2.09, "O": 56.03, "N": 9.12}, "method": "One small cell of this glass, which a learned potential quenched from the melt. r²SCAN in the DFT code relaxed the atoms without spin, in a cell whose volume the potential had set, and HSE06 was run on the result. A gap lies between a cell's highest filled and lowest empty levels at Γ, so tail and defect states count. The formation energy is from the elements' crystals and O₂ and N₂ molecules, with no correction. The quench is many orders of magnitude faster than any real melt's, and the glass has no hydrogen or pores, so a deposited film may be denser or lighter. This composition may crystallise, unmix or lose nitrogen when it is really melted.", "check_against_measurements": "None of these values has been checked against measurements.", "atoms_in_the_cell": {"N": 8, "O": 46, "Si": 27, "Ti": 2}, "shows_crystalline_order": false, "formation_energy_ev_per_atom": -2.602, "r2scan_gap_ev": 2.881, "hse06_gap_ev": 4.101, "relaxation": {"converged": true, "steps": 7, "energy_change_ev": -0.143, "largest_force_left_ev_per_angstrom": 0.041}, "structure_from_the_learned_potential": {"cubic_cell_side_angstrom": 10.544, "positions_angstrom": {"N": [[7.119, 0.077, 3.429], [2.51, 2.05, 4.716], [5.893, 2.514, 2.337], [2.153, 7.355, 5.971], [5.208, 10.005, 8.234], [6.971, 7.671, 3.697], [0.926, 2.612, 2.519], [0.271, 5.952, 0.214]], "O": [[10.205, 7.929, 7.469], [8.666, 1.989, 2.076], [8.875, 7.603, 9.8], [3.284, 0.111, 9.531], [5.156, 2.447, 5.118], [9.893, 0.03, 3.309], [0.688, 9.538, 5.355], [1.773, 6.866, 8.558], [9.197, 4.267, 2.501], [8.867, 6.977, 1.856], [2.507, 9.741, 7.249], [7.776, 9.048, 7.921], [9.399, 6.156, 4.319], [8.476, 2.7, 7.235], [6.172, 9.184, 5.757], [3.451, 4.168, 6.266], [7.468, 2.337, 4.611], [5.45, 5.929, 10.085], [4.62, 6.215, 4.505], [1.582, 4.417, 9.461], [3.029, 6.502, 0.256], [9.952, 9.917, 9.237], [10.539, 3.679, 4.879], [4.941, 6.785, 1.989], [10.137, 3.172, 0.255], [0.214, 8.572, 0.812], [5.403, 0.6, 0.402], [4.793, 8.525, 0.03], [8.799, 10.258, 1.025], [7.319, 4.347, 0.562], [3.648, 1.614, 7.183], [6.836, 4.398, 8.489], [8.464, 4.998, 6.343], [5.154, 3.226, 10.329], [9.471, 0.922, 5.738], [0.791, 0.682, 0.595], [9.446, 4.597, 8.761], [3.163, 9.705, 4.786], [2.247, 0.238, 2.668], [4.679, 0.639, 3.576], [2.161, 4.705, 3.997], [8.685, 9.059, 5.031], [6.947, 5.395, 3.16], [7.011, 0.783, 6.736], [3.266, 2.05, 1.145], [0.424, 5.576, 6.503]], "Si": [[4.574, 6.964, 0.426], [4.904, 2.082, 0.956], [8.52, 0.382, 2.482], [1.837, 1.406, 1.63], [3.135, 0.554, 3.966], [1.385, 3.245, 4.064], [1.791, 6.003, 9.923], [9.837, 5.06, 5.453], [5.999, 1.609, 3.867], [9.855, 10.158, 4.88], [6.16, 4.464, 9.97], [4.766, 10.026, 9.936], [9.201, 8.625, 8.559], [7.151, 9.195, 4.439], [2.147, 9.056, 5.826], [10.264, 10.045, 0.294], [0.954, 6.966, 7.158], [3.62, 0.158, 7.912], [3.727, 2.595, 5.86], [5.697, 6.584, 3.381], [8.243, 6.568, 3.27], [8.088, 1.737, 6.014], [6.553, 9.856, 7.203], [9.975, 3.017, 1.855], [9.806, 7.259, 0.565], [10.525, 4.453, 9.928], [8.266, 4.195, 7.749]], "Ti": [[3.035, 5.673, 5.272], [7.391, 3.695, 2.239]]}}, "structure_relaxed_by_dft": {"cubic_cell_side_angstrom": 10.544, "positions_angstrom": {"N": [[7.129, 0.093, 3.476], [2.508, 2.05, 4.745], [5.895, 2.52, 2.319], [2.154, 7.377, 5.971], [5.214, 10.03, 8.22], [6.983, 7.673, 3.683], [0.929, 2.626, 2.546], [0.26, 5.968, 0.196]], "O": [[10.211, 7.936, 7.483], [8.665, 2.025, 2.12], [8.873, 7.62, 9.8], [3.285, 0.081, 9.531], [5.146, 2.389, 5.14], [9.876, 0.006, 3.283], [0.716, 9.587, 5.333], [1.772, 6.844, 8.551], [9.202, 4.316, 2.526], [8.865, 7.011, 1.861], [2.499, 9.774, 7.245], [7.797, 9.082, 7.897], [9.406, 6.177, 4.353], [8.48, 2.669, 7.223], [6.162, 9.142, 5.751], [3.474, 4.186, 6.251], [7.455, 2.383, 4.585], [5.444, 5.879, 10.049], [4.617, 6.212, 4.459], [1.582, 4.408, 9.494], [3.039, 6.481, 0.247], [9.951, 9.936, 9.239], [10.52, 3.685, 4.896], [4.99, 6.761, 1.941], [10.123, 3.186, 0.3], [0.192, 8.605, 0.816], [5.394, 0.561, 0.403], [4.804, 8.491, 10.516], [8.774, 10.314, 1.009], [7.256, 4.305, 0.612], [3.666, 1.635, 7.213], [6.852, 4.326, 8.516], [8.474, 5.0, 6.375], [5.131, 3.168, 10.3], [9.473, 0.941, 5.685], [0.783, 0.706, 0.6], [9.46, 4.56, 8.768], [3.223, 9.723, 4.808], [2.184, 0.231, 2.7], [4.644, 0.67, 3.485], [2.144, 4.715, 4.034], [8.698, 9.048, 5.029], [6.965, 5.393, 3.172], [7.004, 0.763, 6.642], [3.255, 2.028, 1.168], [0.45, 5.578, 6.511]], "Si": [[4.586, 6.937, 0.386], [4.89, 2.042, 0.948], [8.506, 0.404, 2.488], [1.822, 1.401, 1.654], [3.126, 0.557, 3.964], [1.382, 3.232, 4.106], [1.786, 5.998, 9.922], [9.842, 5.074, 5.481], [5.983, 1.597, 3.86], [9.864, 10.16, 4.861], [6.133, 4.408, 9.971], [4.772, 10.005, 9.912], [9.201, 8.646, 8.563], [7.163, 9.187, 4.453], [2.169, 9.072, 5.82], [10.241, 10.075, 0.294], [0.959, 6.983, 7.156], [3.614, 0.174, 7.919], [3.732, 2.593, 5.882], [5.725, 6.578, 3.352], [8.264, 6.559, 3.278], [8.09, 1.741, 5.965], [6.554, 9.857, 7.179], [9.976, 3.063, 1.905], [9.805, 7.281, 0.566], [10.535, 4.447, 9.949], [8.276, 4.155, 7.756]], "Ti": [[3.058, 5.676, 5.258], [7.382, 3.686, 2.282]]}}, "run_times": ["a learned potential's quench at 7 K/ps in LAMMPS, 4 melts to a run, 4 runs (396 to 399 atoms): 4,044 to 4,147 s each on 4 vCPUs (AMD EPYC).", "a learned potential's quench of 6 small cells in LAMMPS (83 atoms): 198 s on 4 vCPUs (AMD EPYC).", "r²SCAN relaxation, 6 runs (78 to 83 atoms): 34 to 88 s each on 16 vCPUs (Intel Xeon).", "r²SCAN single point, 6 runs (78 to 83 atoms): 8 to 13 s each on 16 vCPUs (Intel Xeon).", "HSE06 single point, 6 runs (78 to 83 atoms): 18 to 32 s each on 16 vCPUs (Intel Xeon)."]}